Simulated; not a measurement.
{"series": "The ideal strength of zinc-blende InP in tension along [1 1 1], by its share of Ga on In sites", "what_changes": "the guest's share, in an ordered cell", "about": "These values are gathered from the members' own records, and the series may have further members that aren't given here. A pair of members is compared in the methods that have both. The methods disagree on it if two put it in opposite orders, each by more than any stated margin, and it's otherwise too close to tell if one is within that margin. Signs are counted likewise. A percentage is null where the mean size is within the margin. Agreement between methods doesn't show that they're right.", "quantities": [{"quantity": "the peak stress, in GPa", "methods_and_checks": ["The ideal strength is the first peak of the true stress against the engineering strain, along a path that keeps the cell's periodicity and the symmetry that the load leaves. It is an upper bound for a crystal with no defects, and real ones usually fail far below it. But where a guest's first peak comes at under 65% of the strain of the pure host's, its path is followed on, and a clearly higher peak is given in its place, unless the cell keeps a strain of over 5% along the load, or a change in energy of over 0.2 eV, once it's unloaded from there. Each functional followed its own path in VASP 6.6.1 (a patched build), but any value of HSE06's is an estimate from a single point. Earlier instabilities were tested only in the pure host. Values of this sort haven't been checked against measurements."], "members": [{"member": "1 of 8 In sites", "note": "HSE06's estimate is rough, since on its coarser k-mesh the same estimate of r²SCAN's own stress is 7% off.", "r2SCAN": 11.9, "PBEsol": 12.0, "RPBE": 8.88, "HSE06": 12.0}, {"member": "1 of 4 In sites", "note": "HSE06's estimate is rough, since on its coarser k-mesh the same estimate of r²SCAN's own stress is 7% off.", "r2SCAN": 12.3, "PBEsol": 12.3, "RPBE": 9.19, "HSE06": 12.4}], "agreement": {"margin": 0.2, "all methods": {"on_each_member's_sign": {"agree": 2, "disagree": 0}, "on_each_pair's_order": {"agree": 1, "disagree": 0}}, "PBEsol against r2SCAN": {"on_each_member's_sign": {"agree": 2, "disagree": 0}, "on_each_pair's_order": {"agree": 1, "disagree": 0}, "mean_difference": 0.05, "mean_absolute_difference_as_percent_of_the_mean_size": 0.4, "mean_absolute_difference_in_changes_between_members_as_percent_of_their_mean_size": 25.0}, "RPBE against r2SCAN": {"on_each_member's_sign": {"agree": 2, "disagree": 0}, "on_each_pair's_order": {"agree": 1, "disagree": 0}, "mean_difference": -3.07, "mean_absolute_difference_as_percent_of_the_mean_size": 25.3, "mean_absolute_difference_in_changes_between_members_as_percent_of_their_mean_size": 22.5}, "HSE06 against r2SCAN": {"on_each_member's_sign": {"agree": 2, "disagree": 0}, "on_each_pair's_order": {"agree": 1, "disagree": 0}, "mean_difference": 0.1, "mean_absolute_difference_as_percent_of_the_mean_size": 0.8, "mean_absolute_difference_in_changes_between_members_as_percent_of_their_mean_size": 0.0}}}, {"quantity": "the peak stress's change from the pure host's, in per cent", "methods_and_checks": ["The ideal strength is the first peak of the true stress against the engineering strain, along a path that keeps the cell's periodicity and the symmetry that the load leaves. It is an upper bound for a crystal with no defects, and real ones usually fail far below it. But where a guest's first peak comes at under 65% of the strain of the pure host's, its path is followed on, and a clearly higher peak is given in its place, unless the cell keeps a strain of over 5% along the load, or a change in energy of over 0.2 eV, once it's unloaded from there. Each functional followed its own path in VASP 6.6.1 (a patched build), but any value of HSE06's is an estimate from a single point. Earlier instabilities were tested only in the pure host. Values of this sort haven't been checked against measurements."], "members": [{"member": "1 of 8 In sites", "note": "HSE06's estimate is rough, since on its coarser k-mesh the same estimate of r²SCAN's own stress is 7% off.", "r2SCAN": -5.4, "PBEsol": -4.0, "RPBE": -4.5}, {"member": "1 of 4 In sites", "note": "HSE06's estimate is rough, since on its coarser k-mesh the same estimate of r²SCAN's own stress is 7% off.", "r2SCAN": -2.5, "PBEsol": -1.5, "RPBE": -1.2}], "agreement": {"margin": 2.0, "all methods": {"on_each_member's_sign": {"agree": 1, "disagree": 0, "too_close_to_tell": 1}, "on_each_pair's_order": {"agree": 1, "disagree": 0}}, "PBEsol against r2SCAN": {"on_each_member's_sign": {"agree": 1, "disagree": 0, "too_close_to_tell": 1}, "on_each_pair's_order": {"agree": 1, "disagree": 0}, "mean_difference": 1.2, "mean_absolute_difference_as_percent_of_the_mean_size": 30.4, "mean_absolute_difference_in_changes_between_members_as_percent_of_their_mean_size": 13.8}, "RPBE against r2SCAN": {"on_each_member's_sign": {"agree": 1, "disagree": 0, "too_close_to_tell": 1}, "on_each_pair's_order": {"agree": 1, "disagree": 0}, "mean_difference": 1.1, "mean_absolute_difference_as_percent_of_the_mean_size": 27.8, "mean_absolute_difference_in_changes_between_members_as_percent_of_their_mean_size": 13.8}}}]}